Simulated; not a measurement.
{"reaction": "ReF6 + Al(C2H5)3 → Re(C2H5)F5 + Al(C2H5)2F", "what": "Exchange of ligands in the gas: F on Re changes places with C2H5 on the Al of Al(C2H5)3.", "about": "One reaction of two uncharged molecules in the gas. The first is a precursor for atomic layer or chemical vapour deposition, a fragment of one or the product of its earlier exchanges, and the other a co-reactant, etchant, by-product or radical that it may meet. Such reactions run where doses overlap, and are only analogues of those on a surface. The reaction was listed by rule, so the same pair may react faster in another way, and its molecules may never have been made. Each is taken as a monomer, though some, such as BH3 and many of Al's, dimerise. Formulas show which atoms are joined, and no multiple bonds.", "method": {"program": "PySCF 2.15.1, in Gaussian basis sets with density fitting. Elements beyond Kr have scalar-relativistic core potentials, and lighter ones no relativity.", "search": "The learned potential OrbMol-v2 searched each molecule's shapes, conformers and spins. It sought the path from random guesses with the bonds half made, and by drawing the free molecules together, and followed each saddle down on both sides. Isomers of one complex are taken to interconvert freely.", "structures": "The lowest few forms of each molecule and the lowest path's saddles were relaxed in ωB97X-D3(BJ), in def2-TZVP with def2-SVP on C and H. So were that path's intermediates, and the reactants' complex and the deepest one where the potential binds them by over 34 kJ/mol, in one whole spin. That functional also gave the harmonic vibrations (by finite differences), the dipoles, the Mayer bond orders and the Hirshfeld charges, whose free atoms are spherical, spin-restricted Hartree–Fock ones.", "energies": "Single points on those structures in def2-TZVPD, with no counterpoise correction. ωB97M-V is the main method, and each molecule has the spin that is lowest in it. Open shells are unrestricted, and so is a singlet saddle, pair's complex or molecule with a partly filled d shell, where ωB97X-D3(BJ) finds that lower. Those states were tested for stability only in that functional, from which the others start. The d⁰ molecules of Cr, Ru and Os were tested too, unless a doubt says otherwise, but are taken as open shells only where all four functionals prefer that by 8 kJ/mol or more, since exact exchange favours it. Other singlet molecules are restricted and untested. r²SCAN has no exact exchange, and usually puts barriers too low. Spin–orbit coupling is left out, but for the levels of free O, OH and halogen atoms, which are from separate first-order PBE0 runs in our DFT code.", "CCSD(T)": "On restricted Hartree–Fock orbitals with a frozen core, in def2-TZVPP, plus MP2's change on going to def2-QZVPP. It isn't extrapolated to a complete basis. Transition metals' outer s and p shells, and the d shells of Ga to Br and In to I, are correlated in these valence bases with no counterpoise correction, which overbinds their saddles and complexes (by up to 26 kJ/mol, or 39%, in a few tests in MP2).", "thermal_terms": "Ideal gases at 1 bar, of rigid rotors with unscaled harmonic vibrations, each in one conformer. The entropy of modes under about 100 cm⁻¹ is damped by Grimme's formula. All the methods share these terms.", "rates": "Transition-state theory from the free reactants over each saddle, with Eckart's tunnelling. That is in series with their meeting, as hard spheres 5 Å across, and with the products' parting, by detailed balance with such a meeting (or for a single product, with its falling apart at kT/h). They're forward rates, in the limit of high pressure, with any complex in a steady state. An error of 10 kJ/mol changes one eightfold at 300 °C. The shared entropies' error can be tenfold too, and isn't in the spread."}, "known_errors": ["Against measurements on small molecules, ωB97M-V missed three of our five marks. Its reaction enthalpies are off by 7 kJ/mol on average (8%) in 27 cases with no transition metal, which passed, and by 20 (24%) in 14 with one, which missed. Its 16 rates of abstraction are off threefold on average, which passed. Its 12 other rates are off twentyfold, and their changes between like cases by 106%, which missed. The worst are its only two of transition metals: Ti(NMe2)4 with NH3 is ten million times too slow, for no known reason, and Fe(CO)4 with H2, which changes spin, 20,000 times too fast. Its 20 activation energies are off by 7 kJ/mol (42%), which missed. In that order CCSD(T), which lacks that Ti case, is off by 6%, 16%, elevenfold, eightfold and 21%. Four more cases have no calculated rate. Nearly all the rates are of silanes and germanes, and none is of Mo, W, Ru, Rh or Ir, nor of an exchange between centres, a silylation, an addition to an oxo or a transfer of O.", "In 47 random cases with a rate, most of them small, a separate search from other random starts gave one over ten times higher in 1 (2%), by 300,000 times, and over ten times lower in 2.", "DFT refines only the potential's lowest saddle for a stage, unless that fails. "], "molecules": {"ReF6": {"spin": "doublet", "reacting_bonds": ["Re–F 1.82 Å, order 1.07"], "charges_e": ["Re +0.92"], "dipole_D": 0.0, "symmetry_number": 24}, "Al(C2H5)3": {"spin": "singlet", "reacting_bonds": ["Al–C 1.96 Å, order 1.03"], "charges_e": ["Al +0.57"], "dipole_D": 0.0, "symmetry_number": 3}, "Re(C2H5)F5": {"spin": "doublet", "reacting_bonds": ["Re–C 2.08 Å, order 1.04"], "charges_e": ["Re +0.83"], "dipole_D": 3.34, "symmetry_number": 1}, "Al(C2H5)2F": {"spin": "singlet", "reacting_bonds": ["Al–F 1.67 Å, order 1.06"], "charges_e": ["Al +0.63"], "dipole_D": 1.93, "symmetry_number": 1}}, "reaction_enthalpy_at_298_K_kJ_mol": {"ωB97M-V": -132.2, "PW6B95-D3(BJ)": -134.8, "PBE0-D3(BJ)": -126.4, "r²SCAN-D4": -120.6, "CCSD(T)": -149.7, "range": "29.1 kJ/mol, 22% of their mean size", "signs": "agree"}, "of_which_zero_point_kJ_mol": 6.5, "reaction_entropy_at_298_K_J_mol_K": 17.2, "ωB97M-V_reaction_free_energy_at_1_bar_kJ_mol": {"100 °C": -138.7, "200 °C": -140.5, "300 °C": -142.3, "400 °C": -144.1}, "paths": [{"whole_spin": "doublet", "tries": 244, "path": "The lowest found. A lower one may exist.", "stages": [{"saddle_between": "the reactants' complex and the products' complex, by descents on the potential, whose saddle is like this one", "imaginary_mode_cm-1": "135i", "enthalpy_over_the_free_reactants_at_298_K_kJ_mol": {"ωB97M-V": 12.4, "PW6B95-D3(BJ)": -5.0, "PBE0-D3(BJ)": 5.8, "r²SCAN-D4": -16.8, "range": "29.2 kJ/mol, 292% of their mean size", "signs": "differ"}, "of_which_zero_point_kJ_mol": 10.1, "entropy_at_298_K_J_mol_K": -192.8, "parting": ["Re–F 1.92 Å, order 0.70", "Al–C 2.02 Å, order 0.83"], "forming": ["Re–C 3.13 Å, order 0.25", "Al–F 2.00 Å, order 0.29"], "charge_on_the_first_reactants_atoms_e": 0.14, "spin_on_them": 0.97, "structure_Å": "Re 0.00 0.00 0.00; F -0.73 1.40 -0.95; F 0.22 1.33 1.21; F -1.60 -0.37 0.81; F -0.51 -0.87 -1.54; F 0.52 -1.69 0.42; F 1.68 0.39 -0.84; Al 3.23 -0.03 0.36; C 2.28 -0.16 2.14; H 2.30 0.86 2.54; H 1.29 -0.56 2.41; C 3.33 -1.05 2.83; H 3.22 -1.05 3.92; H 4.37 -0.72 2.62; H 3.26 -2.10 2.49; C 3.80 -1.71 -0.47; H 3.05 -2.50 -0.31; H 4.71 -2.06 0.06; C 4.10 -1.56 -1.97; H 4.87 -0.80 -2.15; H 4.45 -2.50 -2.42; H 3.20 -1.25 -2.53; C 4.24 1.64 0.21; H 5.06 1.62 0.95; H 4.74 1.67 -0.77; C 3.39 2.91 0.40; H 3.99 3.83 0.33; H 2.59 2.98 -0.35; H 2.90 2.93 1.39"}], "lowest_complexes_found": [{"what": "the products' complex", "enthalpy_over_the_free_reactants_at_298_K_kJ_mol": {"ωB97M-V": -238.5, "PW6B95-D3(BJ)": -238.9, "PBE0-D3(BJ)": -216.6, "r²SCAN-D4": -220.8, "range": "22.3 kJ/mol, 10% of their mean size", "signs": "agree"}, "entropy_at_298_K_J_mol_K": -198.3, "parting": ["Re–F 2.12 Å, order 0.39", "Al–C 4.23 Å, order 0.00"], "forming": ["Re–C 2.14 Å, order 0.98", "Al–F 1.84 Å, order 0.54"], "other_bonds_between_the_two": ["F–Al 1.84 Å, order 0.55"], "charge_on_the_first_reactants_atoms_e": -0.17, "spin_on_them": 1.01}, {"what": "the reactants' complex", "enthalpy_over_the_free_reactants_at_298_K_kJ_mol": {"ωB97M-V": -21.4, "PW6B95-D3(BJ)": -39.7, "PBE0-D3(BJ)": -34.1, "r²SCAN-D4": -50.1, "range": "28.7 kJ/mol, 79% of their mean size", "signs": "agree"}, "entropy_at_298_K_J_mol_K": -150.5, "parting": ["Re–F 1.88 Å, order 0.82", "Al–C 1.97 Å, order 1.02"], "forming": ["Re–C 4.13 Å, order 0.00", "Al–F 2.20 Å, order 0.15"], "charge_on_the_first_reactants_atoms_e": 0.22, "spin_on_them": 1.0}]}], "rates": {"°C": [100, 200, 300, 400], "log10_rate_constant_cm3_per_molecule_and_s": {"ωB97M-V": [-18.2, -17.7, -17.3, -17.0], "PW6B95-D3(BJ)": [-15.8, -15.8, -15.8, -15.7], "PBE0-D3(BJ)": [-17.3, -17.0, -16.7, -16.5], "r²SCAN-D4": [-14.2, -14.5, -14.7, -14.8], "range": [4.0, 3.2, 2.6, 2.2]}, "ωB97M-V_log10_chance_per_collision": [-8.6, -8.2, -7.8, -7.6], "ωB97M-V_limited_at_300_°C_by": "a saddle", "ωB97M-V_tunnelling_factor_at_the_highest_saddle": [1.0, 1.0, 1.0, 1.0]}, "doubts": ["An open 5d shell has strong spin–orbit coupling, which is left out, and can move these energies by tens of kJ/mol."], "run_times": ["search over shapes, conformers and spins, with the learned potential OrbMol-v2, 4 runs (7 to 22 atoms): 22 to 98 s each on 4 vCPUs (AMD EPYC, Intel Xeon).", "ωB97X-D3(BJ) relaxations and vibrations, and single points in four functionals, in PySCF (7 atoms): 1,198 s on 16 vCPUs (AMD EPYC).", "ωB97X-D3(BJ) relaxations and vibrations, and single points in four functionals, in PySCF, 3 runs (13 to 22 atoms): 487 to 1,837 s each on 8 vCPUs (AMD EPYC, Intel Xeon).", "search for a reaction's path, with the learned potential OrbMol-v2, 2 runs (29 atoms): 2,161 to 2,173 s each on 16 vCPUs (AMD EPYC).", "ωB97X-D3(BJ) saddle search and vibrations, and single points in four functionals, in PySCF (29 atoms): 10,695 s on 16 vCPUs (AMD EPYC).", "ωB97X-D3(BJ) relaxation of a complex, its vibrations, and single points in four functionals, in PySCF, 2 runs (29 atoms): 15,136 to 15,439 s each on 16 vCPUs (AMD EPYC).", "CCSD(T) in a triple-zeta basis, and MP2 in that and a quadruple-zeta one, in PySCF, 2 runs (7 to 16 atoms): 998 to 3,675 s each on 16 vCPUs (AMD EPYC).", "CCSD(T) in a triple-zeta basis, and MP2 in that and a quadruple-zeta one, in PySCF, 2 runs (13 to 22 atoms): 1,993 to 13,677 s each on 32 vCPUs (AMD EPYC, Intel Xeon)."]}